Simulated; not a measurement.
{"series": "Adsorption of the hydrides of C, N, O and F on Si(111), with one CH₃ on each top Si atom, beyond DFT", "what_changes": "the element", "about": "These values are gathered from the members' own records, and the series may have further members that aren't given here. A pair of members is compared in the methods that have both. The methods disagree on it if two put it in opposite orders, each by more than any stated margin, and it's otherwise too close to tell if one is within that margin. Signs are counted likewise. A percentage is null where the mean size is within the margin. Agreement between methods doesn't show that they're right.", "quantities": [{"quantity": "adsorption energy, in eV", "methods_and_checks": ["Plane-wave PAW DFT, with one adsorbate in a periodic slab's cell. A learned potential proposed the poses, r²SCAN+rVV10 relaxed the best, and the other functionals took its lowest structure, which they relaxed again on metals and left as it was elsewhere, so another form may be lower in them. Each value is for the lowest structure found in which the adsorbate stays whole, counted from the clean slab and the free adsorbate, and is negative for binding. A member that reacted in every start, or in effect in its lowest structure, is missing. Reactions weren't searched for and no barrier was calculated, so a member with no remark on a lower product may be only metastable too. Members can also differ in their cell, as each one's coverage shows, and unlike surfaces in their slab's thickness and in how fully they're ended. The methods beyond DFT are single points on r²SCAN+rVV10's structures. The RPA takes the whole slab and PBEsol's orbitals, and rSE adds renormalised single excitations. A CCSD(T)-corrected value is RPA+rSE's on the slab, or failing that r²SCAN+rVV10's, plus CCSD(T)'s difference from it on a capped cluster."], "members": [{"member": "NH3", "note": "0.9 per nm²; no bond to the surface; in r²SCAN+rVV10 its class is unchecked against measurements; in CCSD(T) its class is unchecked against measurements", "CCSD(T)-corrected": -0.11, "RPA+rSE": -0.12, "RPA": -0.09, "r²SCAN+rVV10": -0.13, "rev-vdW-DF2": -0.12, "RPBE-D3": -0.13, "HSE06-D3": -0.13, "ωB97M-V": -0.14}, {"member": "H2O", "note": "0.9 per nm²; no bond to the surface; in r²SCAN+rVV10 its class is unchecked against measurements; in CCSD(T) its class is unchecked against measurements", "CCSD(T)-corrected": -0.1, "RPA+rSE": -0.11, "RPA": -0.07, "r²SCAN+rVV10": -0.13, "rev-vdW-DF2": -0.11, "RPBE-D3": -0.12, "HSE06-D3": -0.11, "ωB97M-V": -0.11}, {"member": "HF", "note": "0.9 per nm²; no bond to the surface; in r²SCAN+rVV10 its class is unchecked against measurements; in CCSD(T) its class is unchecked against measurements", "CCSD(T)-corrected": -0.1, "RPA+rSE": -0.12, "RPA": -0.06, "r²SCAN+rVV10": -0.16, "rev-vdW-DF2": -0.12, "RPBE-D3": -0.13, "HSE06-D3": -0.13, "ωB97M-V": -0.12}], "agreement": {"margin": 0.05, "all methods": {"on_each_member's_sign": {"agree": 3, "disagree": 0}, "on_each_pair's_order": {"agree": 0, "disagree": 0, "too_close_to_tell": 3}}, "RPA+rSE against CCSD(T)-corrected": {"on_each_member's_sign": {"agree": 3, "disagree": 0}, "on_each_pair's_order": {"agree": 0, "disagree": 0, "too_close_to_tell": 3}, "mean_difference": -0.0133, "mean_absolute_difference_as_percent_of_the_mean_size": 12.9, "mean_absolute_difference_in_changes_between_members_as_percent_of_their_mean_size": null}, "RPA against CCSD(T)-corrected": {"on_each_member's_sign": {"agree": 3, "disagree": 0}, "on_each_pair's_order": {"agree": 0, "disagree": 0, "too_close_to_tell": 3}, "mean_difference": 0.03, "mean_absolute_difference_as_percent_of_the_mean_size": 29.0, "mean_absolute_difference_in_changes_between_members_as_percent_of_their_mean_size": null}, "r²SCAN+rVV10 against CCSD(T)-corrected": {"on_each_member's_sign": {"agree": 3, "disagree": 0}, "on_each_pair's_order": {"agree": 0, "disagree": 0, "too_close_to_tell": 3}, "mean_difference": -0.0367, "mean_absolute_difference_as_percent_of_the_mean_size": 35.5, "mean_absolute_difference_in_changes_between_members_as_percent_of_their_mean_size": null}, "rev-vdW-DF2 against CCSD(T)-corrected": {"on_each_member's_sign": {"agree": 3, "disagree": 0}, "on_each_pair's_order": {"agree": 0, "disagree": 0, "too_close_to_tell": 3}, "mean_difference": -0.0133, "mean_absolute_difference_as_percent_of_the_mean_size": 12.9, "mean_absolute_difference_in_changes_between_members_as_percent_of_their_mean_size": null}, "RPBE-D3 against CCSD(T)-corrected": {"on_each_member's_sign": {"agree": 3, "disagree": 0}, "on_each_pair's_order": {"agree": 0, "disagree": 0, "too_close_to_tell": 3}, "mean_difference": -0.0233, "mean_absolute_difference_as_percent_of_the_mean_size": 22.6, "mean_absolute_difference_in_changes_between_members_as_percent_of_their_mean_size": null}, "HSE06-D3 against CCSD(T)-corrected": {"on_each_member's_sign": {"agree": 3, "disagree": 0}, "on_each_pair's_order": {"agree": 0, "disagree": 0, "too_close_to_tell": 3}, "mean_difference": -0.02, "mean_absolute_difference_as_percent_of_the_mean_size": 19.4, "mean_absolute_difference_in_changes_between_members_as_percent_of_their_mean_size": null}, "ωB97M-V against CCSD(T)-corrected": {"on_each_member's_sign": {"agree": 3, "disagree": 0}, "on_each_pair's_order": {"agree": 0, "disagree": 0, "too_close_to_tell": 3}, "mean_difference": -0.02, "mean_absolute_difference_as_percent_of_the_mean_size": 19.4, "mean_absolute_difference_in_changes_between_members_as_percent_of_their_mean_size": null}}}]}